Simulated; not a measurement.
{"property": "ideal hydrostatic tensile strength", "host": "LiNbO3", "host_structure": "LiNbO3-type", "load": "hydrostatic tension", "series": ["Ideal strengths of LiNbO3-type LiNbO3", "The ideal strength of crystals in hydrostatic tension"], "definition": "The crystal is expanded, with its atoms relaxed and its shape set so that the stress is the same in every direction. The strain is the mean linear one. The x axis is along [2 -1 -1 0]. The ideal strength is the first peak of the true stress against the engineering strain, along a path that keeps the cell's periodicity and the symmetry that the load leaves. It is an upper bound for a crystal with no defects, and real ones usually fail far below it.", "method": "r²SCAN, PBEsol and RPBE each relaxed the crystal and followed its own path, in VASP 6.6.1 (a patched build), in a cell of 10 atoms with 200 k-points and Gaussian smearing of 0.07 eV. All values are from plane waves to 600 eV and the PAW datasets Li_sv_GW, Nb_sv_GW and O_GW_new. Stresses were corrected for the basis's Pulay stress. An optimiser of ours relaxed whatever the load's symmetry leaves free, until what was left should change the stress by about 1% or 0.02 GPa, though a point, even the peak, can be some 6% high where the crystal is about to give way. The highest point was then nudged, within that symmetry, and relaxed again more tightly. A fall of under 2% or 0.03 GPa isn't counted as a peak. The peak is the highest calculated point, so its strain can be off by half a step, and its stress can be about 2% low. HSE06 is a single point at r²SCAN's peak, on 27 k-points. Its stress is the slope of its energy along that path, with r²SCAN's change to the finer mesh added, so it only estimates its own peak. The runs had no spin. r²SCAN's path was tested near its highest stress, and further back if it was unstable there. The test took the phonons by finite displacements (Phonopy), at the 2 wavevectors of a supercell of 20 atoms with 32 k-points, and long waves in every direction from the elastic constants under that stress. It misses instabilities at other wavevectors, and any that has healed by that strain. Wavevectors are in the conventional cell's reciprocal vectors. Gaps are those on the k-mesh. There is no spin–orbit coupling, zero-point motion or temperature.", "known_errors": "Values of this sort haven't been checked against measurements. In a sample of cases, a finer k-mesh with less smearing moved most peaks by under 1%, but several metals' by up to 7%. Where a curve pauses, the mesh can also decide whether that pause counts as the first peak, and so change the value severalfold. Single points in a second code, our DFT code, on the same structures gave most peak stresses within 2%, and all over 1 GPa within 6%. Where PBEsol's peak was estimated in the same way as HSE06's, as a test, it missed that functional's own by 1% at the median, but by over 10% in a few cases.", "peak_stress_GPa": {"r2SCAN": 9.43, "PBEsol": 8.68, "RPBE": 5.62, "HSE06": 7.71}, "agreement": "The methods span 3.81 GPa, or 48% of their mean size.", "strain_at_the_peak_percent": {"r2SCAN": 6.0, "PBEsol": 5.0, "RPBE": 4.7}, "how_the_path_ends": {"r2SCAN, PBEsol and RPBE": "The stress passes through a smooth peak."}, "earlier_instability": "In r²SCAN the path becomes unstable at about 3.9% strain and 8.65 GPa, which is 92% of its highest stress, by a long elastic wave that runs along about (0.5, 0.9, 0) in x, y and z and moves the atoms along (-0.2, 0.1, 1). Beyond that the crystal would leave this path. It may fail there, or turn into a less symmetric form that carries more, which wasn't followed.", "peak_stress_over_three_times_the_bulk_modulus_r2SCAN": 0.026, "unstrained_crystal": {"space_group": "R3c (161)", "conventional_cell_to_which_the_indices_refer": {"r2SCAN": {"a_ang": 5.136, "c_ang": 13.883, "gamma": 120.0}, "PBEsol": {"a_ang": 5.135, "c_ang": 13.827, "gamma": 120.0}, "RPBE": {"a_ang": 5.25, "c_ang": 14.182, "gamma": 120.0}}, "three_times_the_bulk_modulus_from_the_elastic_constants_r2SCAN_GPa": 356, "the_same_from_a_parabola_through_the_path's_first_three_points_r2SCAN_GPa": 341, "structure_r2SCAN": {"cell_ang": [[2.568, 1.483, 4.628], [-2.568, 1.483, 4.628], [0.0, -2.965, 4.628]], "atoms_ang": ["Li 0.000 0.000 3.916", "Li 0.000 0.000 10.857", "Nb 0.000 0.000 -0.002", "Nb 0.000 0.000 6.940", "O -0.653 -1.437 5.503", "O 1.571 0.153 5.503", "O -0.918 1.284 5.503", "O -1.651 -0.198 7.816", "O 0.653 1.529 7.816", "O 0.997 -1.330 7.816"]}}, "path_r2SCAN": {"columns": ["strain_percent", "stress_GPa", "energy_meV_per_atom", "volume_change_percent", "the_Li–O_bond_that_stretches_most_ang", "gap_eV"], "rows": ["0.0 | -0.01 | 0.0 | 0.0 | 2.049 | 4.0", "0.8 | 2.53 | 1.8 | 2.4 | 2.089 | 3.98", "2.0 | 5.58 | 11.5 | 6.1 | 2.158 | 3.96", "4.0 | 8.78 | 42.7 | 12.5 | 2.32 | 3.91", "4.5 | 9.2 | 52.5 | 14.1 | 2.37 | 3.9", "5.0 | 9.33 | 62.6 | 15.7 | 2.431 | 3.89", "5.5 | 9.4 | 72.8 | 17.4 | 2.489 | 3.88", "6.0 | 9.43 | 83.5 | 19.1 | 2.552 | 3.86", "7.0 | 9.08 | 104.4 | 22.5 | 2.692 | 3.74", "8.0 | 8.83 | 124.9 | 25.9 | 2.852 | 3.57"]}, "tests_of_stability_r2SCAN": {"columns": ["strain_percent", "lowest_phonon", "stiffness_of_the_softest_long_wave_GPa"], "rows": ["4.0 | 2.78 THz at q = (0, 0, 1.5) | -1.1", "4.5 | 2.40 THz at q = (0, 0, 1.5) | -12.9"]}, "path_PBEsol_strain_percent_and_stress_GPa": "0.0 -0.01; 0.8 2.52; 2.0 5.58; 4.0 8.36; 5.0 8.68; 6.0 8.52; 8.0 7.9", "path_RPBE_strain_percent_and_stress_GPa": "0.0 -0.02; 0.8 1.92; 2.0 4.1; 3.0 5.17; 4.0 5.56; 4.7 5.62; 6.0 5.41", "at_the_highest_stress_r2SCAN": {"space_group": "R3c (161)", "stresses_xx_yy_zz_yz_xz_xy_GPa_tension_positive": [9.42, 9.42, 9.44, 0.0, 0.0, 0.0], "bonds_in_the_cell_with_their_lengths_unstrained_and_here_ang": ["6 Li–O: 2.05 to 2.55", "6 Nb–O: 2.13 to 2.24", "6 Nb–O: 1.88 to 1.87", "6 Li–O: 2.24 to 2.12"], "structure": {"cell_ang": [[2.744, 1.584, 4.826], [-2.744, 1.584, 4.826], [0.0, -3.169, 4.826]], "atoms_ang": ["Li 0.000 0.000 4.293", "Li 0.000 0.000 11.532", "Nb 0.000 0.000 -0.007", "Nb 0.000 0.000 7.232", "O -0.413 -1.553 5.670", "O 1.552 0.419 5.670", "O -1.139 1.134 5.670", "O -1.605 -0.450 8.083", "O 0.413 1.615 8.083", "O 1.193 -1.165 8.083"]}}, "gaps_there_on_HSE06's_mesh_eV": {"HSE06": 4.87, "r2SCAN": 3.86}, "run_times": ["r²SCAN relaxation of the crystal, in VASP (10 atoms): 653 s on 32 vCPUs (AMD EPYC).", "r²SCAN relaxations along the path, in VASP, 2 runs (10 atoms): 799 to 1,217 s each on 32 vCPUs (AMD EPYC, Intel Xeon).", "HSE06 single point at the peak, in VASP (10 atoms): 407 s on 32 vCPUs (AMD EPYC).", "r²SCAN single point at the peak, in VASP (10 atoms): 40 s on 32 vCPUs (Intel Xeon).", "r²SCAN phonons and stiffness of the unstrained crystal, in VASP (20 atoms): 1,820 s on 32 vCPUs (AMD EPYC).", "r²SCAN phonons and stiffness of the strained crystal, in VASP, 2 runs (20 atoms): 1,979 to 3,650 s each on 32 vCPUs (AMD EPYC).", "PBEsol relaxation of the crystal, in VASP (10 atoms): 86 s on 32 vCPUs (AMD EPYC).", "PBEsol relaxations along the path, in VASP (10 atoms): 451 s on 32 vCPUs (AMD EPYC).", "RPBE relaxation of the crystal, in VASP (10 atoms): 157 s on 32 vCPUs (Intel Xeon).", "RPBE relaxations along the path, in VASP (10 atoms): 503 s on 32 vCPUs (AMD EPYC)."]}